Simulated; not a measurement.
{"material": "amorphous As₃₅Ge₁₀Se₃₅.₈Te₁₉.₂", "family": "chalcogenide glasses", "design": {"Ge": 10, "As": 35, "Sb": 0, "Si": 0, "Ga": 0, "chalcogens": {"Se": 65, "Te": 35}}, "nominal_atomic_percent": {"As": 35, "Ge": 10, "Se": 35.75, "Te": 19.25}, "method": "One small cell of this glass, which a learned potential quenched from the melt. r²SCAN-D3 in the DFT code relaxed the atoms without spin, in a cell whose volume the potential had set, and HSE06 was run on the result. A gap lies between a cell's highest filled and lowest empty levels at Γ. The gap without tail states leaves about four orbitals per hundred atoms out of each band. The formation energy is from the elements' crystals, with no correction. The quench is many orders of magnitude faster than any real melt's, and the glass has no hydrogen or pores, so a deposited film may be denser or lighter. This composition may crystallise or unmix when it is really melted. In tests r²SCAN-D3 lowered the potential's resting cells by 20 to 75 meV/atom, so the potential's structures are approximate.", "check_against_measurements": "None of these values has been checked against measurements.", "atoms_in_the_cell": {"As": 28, "Ge": 8, "Se": 28, "Te": 15}, "shows_crystalline_order": false, "formation_energy_ev_per_atom": -0.021, "r2scan_gap_ev": 0.954, "r2scan_gap_without_tail_states_ev": 1.484, "hse06_gap_ev": 1.303, "hse06_gap_without_tail_states_ev": 1.913, "relaxation": {"converged": true, "steps": 28, "energy_change_ev": -2.544, "largest_force_left_ev_per_angstrom": 0.045}, "structure_from_the_learned_potential": {"cubic_cell_side_angstrom": 13.554, "positions_angstrom": {"As": [[11.599, 2.476, 5.553], [11.836, 10.504, 12.14], [11.448, 8.113, 11.59], [7.578, 9.807, 1.658], [2.167, 4.156, 5.688], [11.331, 1.38, 0.014], [12.048, 2.346, 11.363], [10.421, 3.681, 0.451], [4.567, 5.666, 3.213], [8.946, 11.38, 10.718], [2.028, 8.952, 7.488], [8.296, 1.757, 11.486], [10.435, 7.633, 0.249], [0.242, 5.475, 8.844], [9.908, 12.279, 4.379], [1.81, 1.221, 10.767], [4.037, 5.4, 6.815], [2.282, 6.494, 2.759], [12.283, 6.396, 7.065], [3.345, 12.706, 7.967], [6.329, 9.648, 13.039], [3.234, 4.655, 13.39], [3.688, 0.899, 0.494], [0.426, 9.486, 9.309], [5.024, 6.175, 0.779], [12.588, 6.954, 1.425], [0.823, 10.314, 2.102], [0.444, 12.673, 11.103]], "Ge": [[7.578, 7.705, 3.244], [8.567, 12.615, 7.722], [0.398, 9.969, 13.258], [8.581, 6.187, 6.725], [3.651, 12.868, 4.426], [13.425, 12.944, 4.32], [8.779, 4.226, 3.722], [9.579, 1.12, 4.937]], "Se": [[2.08, 11.19, 12.108], [4.917, 2.918, 13.542], [5.018, 13.381, 6.323], [13.062, 12.327, 2.06], [8.312, 3.754, 12.852], [6.808, 6.962, 8.144], [1.525, 1.55, 13.155], [6.998, 11.971, 9.397], [10.492, 12.065, 9.003], [0.765, 3.518, 7.577], [11.959, 4.56, 12.355], [0.342, 11.87, 8.832], [10.354, 5.343, 8.103], [11.788, 12.174, 5.861], [8.412, 1.973, 3.048], [4.58, 11.193, 3.028], [1.751, 4.355, 1.75], [1.269, 6.257, 4.947], [8.356, 1.305, 6.993], [1.716, 11.814, 5.321], [7.429, 4.41, 5.646], [13.449, 1.752, 4.187], [5.399, 7.668, 4.231], [8.285, 11.237, 5.82], [8.059, 5.704, 1.99], [10.08, 2.371, 9.995], [12.772, 8.767, 3.024], [9.373, 0.172, 12.977]], "Te": [[2.679, 6.698, 8.776], [9.484, 7.953, 5.038], [4.183, 0.199, 10.317], [4.122, 10.217, 8.424], [11.892, 8.896, 7.801], [4.061, 8.565, 0.312], [6.734, 12.273, 2.262], [9.068, 8.649, 10.254], [3.145, 1.434, 3.047], [6.682, 4.875, 9.645], [4.781, 3.405, 8.334], [0.661, 7.411, 12.886], [11.336, 4.575, 4.017], [10.159, 10.212, 0.757], [7.423, 7.433, 12.192]]}}, "structure_relaxed_by_dft": {"cubic_cell_side_angstrom": 13.554, "positions_angstrom": {"As": [[11.577, 2.145, 5.579], [12.146, 10.202, 11.74], [11.506, 7.821, 11.618], [7.71, 9.8, 2.099], [1.97, 3.909, 5.954], [10.885, 1.179, 13.468], [12.19, 1.978, 11.472], [10.441, 3.586, 0.436], [4.795, 5.506, 3.244], [8.965, 11.218, 10.83], [2.004, 8.978, 6.729], [8.396, 2.312, 10.98], [10.506, 7.432, 0.27], [0.088, 5.728, 8.985], [9.733, 12.248, 4.354], [1.964, 1.135, 10.693], [3.72, 5.354, 6.842], [2.491, 6.281, 2.862], [12.117, 6.671, 7.23], [3.25, 12.848, 8.007], [6.466, 9.73, 13.484], [3.494, 4.493, 13.304], [3.957, 0.858, 0.671], [0.036, 9.566, 9.763], [5.128, 6.125, 0.812], [12.737, 6.774, 1.261], [0.918, 10.228, 1.979], [0.661, 12.647, 11.264]], "Ge": [[7.642, 7.618, 3.239], [8.538, 12.597, 7.837], [0.608, 9.803, 13.125], [8.488, 6.307, 6.76], [3.66, 13.1, 4.413], [13.36, 12.889, 4.046], [8.709, 4.159, 3.936], [9.403, 1.05, 5.03]], "Se": [[2.342, 11.135, 12.157], [5.256, 2.858, 0.226], [4.781, 0.313, 6.406], [13.041, 12.136, 1.814], [8.592, 4.093, 12.536], [6.666, 7.376, 7.933], [1.741, 1.778, 12.964], [7.026, 11.69, 9.443], [10.462, 12.155, 9.216], [0.486, 3.688, 7.86], [12.395, 4.075, 12.678], [0.531, 11.787, 9.004], [10.216, 5.544, 8.245], [11.794, 12.0, 5.603], [8.16, 1.974, 3.218], [4.642, 11.456, 2.984], [1.903, 4.332, 1.555], [1.046, 5.803, 4.761], [8.3, 1.288, 7.166], [1.671, 11.954, 5.187], [7.337, 4.448, 5.838], [12.966, 1.639, 3.689], [5.463, 7.596, 4.212], [8.275, 11.23, 5.926], [8.088, 5.558, 2.11], [10.496, 2.291, 9.847], [13.177, 8.438, 2.949], [8.83, 0.516, 12.553]], "Te": [[2.389, 7.1, 8.454], [9.586, 7.857, 4.98], [4.349, 0.051, 10.329], [4.047, 10.316, 7.478], [11.638, 9.145, 8.054], [4.18, 8.544, 0.488], [6.259, 12.901, 1.671], [9.271, 8.482, 10.284], [3.151, 1.682, 3.08], [6.087, 5.748, 9.793], [4.754, 3.656, 8.487], [1.015, 7.239, 12.983], [11.21, 4.48, 4.488], [10.161, 9.834, 1.275], [7.445, 7.598, 12.296]]}}, "run_times": ["a learned potential's quench at 0.5 K/ps in LAMMPS, 4 melts to a run, 4 runs (400 atoms): 6,043 to 6,833 s each on 4 vCPUs (AMD EPYC).", "a learned potential's quench of 6 small cells in LAMMPS (79 atoms): 244 s on 4 vCPUs (AMD EPYC).", "r²SCAN-D3 relaxation, 6 runs (79 to 81 atoms): 214 to 385 s each on 16 vCPUs (AMD EPYC).", "r²SCAN-D3 single point, 6 runs (79 to 81 atoms): 9 to 22 s each on 16 vCPUs (AMD EPYC, Intel Xeon).", "HSE06 single point, 6 runs (79 to 81 atoms): 31 to 96 s each on 16 vCPUs (AMD EPYC, Intel Xeon)."]}